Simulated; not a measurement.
{"material": "F-43m AlAs(110) on R3c BiFeO₃(11-20)", "family": "junctions of semiconductors and insulators", "design": {"substrate": "BiFeO3", "film": "AlAs", "fit": 1}, "method": "One abrupt interface between two stoichiometric slabs in vacuum, at 0 K, with the film strained to the substrate. Indices are on the axes of each space group's standard setting. Each crystal was relaxed beforehand in r²SCAN+rVV10 in VASP. The learned potential PET-MAD ranked its faces and endings, and with D3 chose the arrangement, and but for magnetic metals and some other magnets set the film's thinning and inner displacements and each slab's far face, which DFT holds as they are. r²SCAN+rVV10 in our DFT code (PAW, 480 eV, dipole correction) relaxed up to 6 Å on each side of the interface, and the same atoms of each slab alone, for up to three pairs of endings. The values are those of the pair with the highest work of separation less the cost of its two cuts, which is the potential's less what the bare slabs gain in DFT. Band edges are those of the unstrained bulk crystals in HSE06, plus any spin–orbit shift from r²SCAN in VASP, lined up by the atoms' potentials in each slab's middle, and followed to the interface along any field there.", "check_against_measurements": {"summary": "The valence offsets were compared with published measurements on 103 pairs, whatever face was measured, and the conduction offsets on 40, many of them derived from measured gaps. They were 0.91 and 0.93 eV off (root mean square). Half of the valence offsets were within 0.38 eV, but 19 missed by over 1 eV, and the worst by 3.9 eV. Sorted afterwards, those with a face that is said to be made neutral by a partly filled plane, or with a warning of a field, did no better than predicting no change, and those with a gap of over 6 eV were about 1.2 eV off. The work and the dipole are unchecked. About a fifth of the library was added after this comparison: most of its magnets, ordered alloys and semimetals, every crystal of over 24 atoms, and those with Pr, Nd or a noble gas.", "properties": {"valence offset": {"bar": "missed, with a mean error in a change of 0.92 eV, against a bar of 0.35 and 1.76 for predicting no change", "least_change_taken_as_resolved": "0.95 eV"}, "conduction offset": {"bar": "missed, with a mean error in a change of 0.70 eV, against a bar of 0.35 and 1.42 for predicting no change", "least_change_taken_as_resolved": "0.95 eV"}}}, "known_limit": "Our DFT code often warns that a k-mesh, which is shifted off Γ, lacks the crystal's symmetry. For 107 bulk crystals with that warning, the HSE06 gaps were within 0.1 eV of VASP's. Its effect on the slabs is untested.", "warnings": ["HSE06 can miss a magnet's gap by over 1 eV. It makes those of iron(III)'s and chromium(III)'s oxides too wide, and those of manganese(II)'s compounds too narrow.", "Nothing tests how far the two crystals would react in time, or whether this interface could be grown. Other faces, endings or oxygen contents can give very different values."], "caution": "Some of these results are doubtful; see the notes after them.", "substrate": {"formula": "BiFeO3", "space_group": "R3c", "lattice_lengths_A": [5.558, 5.558, 13.717], "face": "(11-20)", "cells_in_the_ending": 1, "outer_planes_before_relaxing": "O, O at 0.4 Å, O at 1.3 Å, Bi₂Fe₂ at 1.7 Å (the cut goes through a plane of O₂, and leaves it partly filled, with O)", "on_the_relaxed_bare_face": "each element's outermost atom lies at a depth of 0.0 Å for O, 0.9 Å for Bi and 1.2 Å for Fe", "space_group_note": "The group is that without the spins. The cell was relaxed in a magnetic order of lower symmetry.", "hse06_gap_eV": 3.38, "r2scan_rvv10_gap_without_spin_orbit_coupling_eV": 1.89, "spin_orbit_coupling_included": false, "bare_ionisation_energy_eV": 7.25, "bare_electron_affinity_eV": 3.87}, "film": {"formula": "AlAs", "space_group": "F-43m", "lattice_lengths_A": [5.667, 5.667, 5.667], "face": "(110)", "cells_in_the_ending": 1, "outer_planes_before_relaxing": "AlAs, AlAs at 2.0 Å", "on_the_relaxed_bare_face": "each element's outermost atom lies at a depth of 0.0 Å for As and 0.7 Å for Al", "note": "The lattice lengths are the unstrained crystal's, and the bare levels the strained film's.", "hse06_gap_eV": 1.98, "r2scan_rvv10_gap_without_spin_orbit_coupling_eV": 1.76, "spin_orbit_coupling_included": true, "bare_ionisation_energy_eV": 5.68, "bare_electron_affinity_eV": 3.7}, "fit": "2 cells of AlAs(110) on 1 of BiFeO₃(11-20), with [001] along [1-10-1], in 44.0 Å² and 106 atoms; the film is strained by −1.2% and −1.9% in the plane and +1.0% along its normal", "values": {"valence_offset_eV": 1.9, "conduction_offset_eV": 0.5, "work_of_separation_J_per_m2": 1.99, "shortest_distance_across_A": 1.75, "interface_dipole_eV": 0.34, "alignment": "staggered (type II), with the lower conduction edge in BiFeO₃ and the higher valence edge in AlAs"}, "standard_errors": {"work_of_separation_J_per_m2": 0.04, "valence_offset_eV": 0.14, "conduction_offset_eV": 0.14, "interface_dipole_eV": 0.17, "shortest_distance_across_A": 0.01}, "definitions": {"valence_offset_eV": "The film's valence edge less the substrate's.", "conduction_offset_eV": "The film's conduction edge less the substrate's.", "work_of_separation_J_per_m2": "The energy to part the interface into two relaxed slabs, with the film still strained.", "shortest_distance_across_A": "The shortest distance between an atom of the substrate and one of the film.", "interface_dipole_eV": "How far joining raises the film's levels against the substrate's, from where a common vacuum level puts them.", "standard_errors": "Rough allowances for tied endings, a field in a slab, charge in r²SCAN's bands or a semimetal's gap on the k-mesh. They aren't statistical, and leave out the method's own error."}, "search": ["the learned potential PET-MAD, with D3's dispersion, relaxed 48 placings of 3 pairs of endings, and has a work of separation of 1.99 J/m² for this one", "BiFeO₃ ends, before relaxing and in one cell of its face, in O, O at 0.4 Å, O at 1.3 Å, Bi₂Fe₂ at 1.7 Å (the cut goes through a plane of O₂, and leaves it partly filled, with O)", "AlAs ends, before relaxing and in one cell of its face, in AlAs, AlAs at 2.0 Å", "the potential has no spin, and was given Ga in place of Fe"], "other_endings": ["in the same DFT with BiFeO₃ ending in O₂, O at 0.9 Å, Bi₂Fe₂ at 1.3 Å, O at 1.7 Å (the cut goes through a plane of O₃, and leaves it partly filled, with O₂), which ranks 0.05 J/m² behind: valence offset +2.06 eV, conduction offset +0.66 eV, dipole +0.55 eV and work of separation 1.90 J/m², with a bare ionisation energy of 7.20 eV for BiFeO₃ and Al–O nearest across (its joined cell's furthest atom, of O, moved 2.58 Å; less sure, for a rearranged joined cell and the start of a reaction or of mixing)", "in the same DFT with BiFeO₃ ending in O, O at 0.4 Å, O at 1.1 Å, Bi₂Fe₂ at 1.5 Å (the cut goes through a plane of O₃, and leaves it partly filled, with O), which ranks 0.07 J/m² behind: valence offset +1.63 eV, conduction offset +0.23 eV, dipole −0.01 eV and work of separation 1.95 J/m², with a bare ionisation energy of 7.32 eV for BiFeO₃ and Al–O nearest across (its joined cell's furthest atom, of Bi, moved 0.80 Å; less sure, for the start of a reaction or of mixing)", "another pair of endings ties with the first, in this ranking or in the potential's alone, so its values could have come first"], "bonding": "shortest distance across 1.75 Å (Al–O, the film's atom first); contacts within 1.17 times their covalent radii and 0.7 Å of both atoms' shortest: Al–O 4.5 per nm² at 1.75–1.76 Å, As–Bi 4.5 per nm² at 2.81–2.88 Å", "magnetism": ["bulk BiFeO₃ is antiferromagnetic, with 4.0 µB on Fe, which came lowest from 6 collinear starts in VASP's r²SCAN before it was relaxed, by 89 meV for each magnetic atom; longer and non-collinear orders weren't tried, and the real crystal's may differ", "in our DFT code's spheres, which differ from VASP's, its magnetic atoms nearest the interface have 3.6 µB on Fe, against 3.5 to 3.6 µB on Fe at the bare face; inside the slab they have 3.6 to 3.7 µB on Fe", "BiFeO₃'s cells are counted as magnetic ones, and its slab's moments needn't cancel", "BiFeO₃'s edges leave out spin–orbit coupling", "with spins started as in the bulk, the joined cell has 0.0 µB, and its parts 0.0"], "moments_of_the_structures_atoms_bohr_magnetons": [0.14, -0.21, -0.03, 0.0, -0.0, 3.59, -3.48, 0.12, 0.01, 0.09, -0.07, -0.08, -0.06, 0.0, 0.0, 3.72, -3.72, 0.06, 0.08, 0.07, -0.09, -0.07, -0.06, 0.0, 0.0, 3.72, -3.74, 0.07, 0.06, 0.07, -0.06, -0.07, -0.06, -0.0, 0.0, 3.74, -3.74, 0.06, 0.06, 0.07, -0.05, -0.07, -0.05, -0.0, 0.0, 3.72, -3.65, 0.06, 0.05, 0.08, -0.08, -0.09, -0.03, -0.0, 0.0, 3.7, -3.73, 0.03, 0.11, 0.01, -0.12, -0.03, 0.0, 0.0, 0.0, 3.63, -3.57, 0.02, 0.15, -0.15, -0.0, 0.0, 0.0, -0.0, -0.0, 0.0, 0.0, -0.0, -0.0, 0.0, 0.0, -0.0, -0.0, 0.0, -0.0, -0.0, -0.0, 0.0, 0.0, 0.0, 0.0, 0.0, 0.0, 0.0, 0.0, 0.0, 0.0, 0.0, 0.0, 0.0, 0.0, 0.0, 0.0, 0.0, 0.0, 0.0], "structure": {"cell_A": [[5.586, 0.0, 0.0], [0.056, 7.88, 0.0], [0.0, 0.0, 50.4]], "symbols": "O O O Bi Bi Fe Fe O O O O O O Bi Bi Fe Fe O O O O O O Bi Bi Fe Fe O O O O O O Bi Bi Fe Fe O O O O O O Bi Bi Fe Fe O O O O O O Bi Bi Fe Fe O O O O O O Bi Bi Fe Fe O O O Al As Al As Al As Al As Al As Al As Al As Al As Al As Al As Al As Al As Al As Al As Al As Al As Al As Al As", "substrate_atoms": 70, "positions_from_the_learned_potential_A": [[4.06, 2.03, 6.92], [4.91, 6.39, 6.75], [0.68, 3.94, 7.39], [2.9, 3.82, 7.86], [3.66, 0.0, 7.63], [0.04, 2.31, 8.06], [0.36, 5.73, 8.06], [0.05, 0.49, 8.4], [2.01, 5.81, 9.0], [4.42, 2.89, 9.39], [1.8, 2.57, 9.28], [4.82, 5.99, 9.61], [3.38, 0.29, 10.29], [5.58, 0.07, 10.73], [5.56, 4.09, 10.86], [3.05, 6.15, 10.62], [3.07, 2.18, 10.69], [3.35, 4.31, 11.19], [4.87, 2.12, 11.87], [1.76, 6.57, 11.99], [4.55, 6.59, 12.22], [2.11, 2.11, 12.36], [0.61, 4.24, 13.1], [2.86, 3.97, 13.49], [2.83, 0.03, 13.49], [0.33, 2.19, 13.49], [0.36, 6.13, 13.49], [0.58, 0.3, 13.87], [2.14, 6.05, 14.61], [4.52, 2.65, 14.76], [1.73, 2.65, 15.0], [4.93, 6.05, 15.14], [3.37, 0.3, 15.88], [0.04, 0.03, 16.27], [0.07, 3.97, 16.27], [3.15, 6.13, 16.27], [3.13, 2.19, 16.27], [3.4, 4.24, 16.65], [4.9, 2.11, 17.39], [1.76, 6.59, 17.54], [4.55, 6.59, 17.77], [2.11, 2.11, 17.92], [0.61, 4.24, 18.66], [2.86, 3.97, 19.05], [2.83, 0.03, 19.05], [0.33, 2.19, 19.05], [0.36, 6.13, 19.05], [0.58, 0.3, 19.43], [2.14, 6.05, 20.17], [4.52, 2.6, 20.27], [1.74, 2.57, 20.6], [4.81, 6.07, 20.52], [3.38, 0.28, 21.62], [0.03, 0.09, 21.75], [0.06, 4.06, 21.66], [3.22, 6.1, 21.83], [3.15, 2.23, 21.86], [3.41, 4.19, 22.11], [4.98, 2.14, 22.75], [2.26, 6.17, 23.66], [4.83, 6.32, 22.97], [2.33, 2.17, 23.71], [0.77, 4.15, 24.16], [3.0, 4.16, 24.65], [2.97, 0.19, 24.81], [0.41, 2.17, 24.31], [0.42, 6.13, 24.36], [0.78, 0.25, 24.31], [4.86, 2.22, 25.77], [4.9, 6.12, 25.83], [0.74, 6.11, 42.95], [1.89, 4.13, 43.65], [3.06, 4.14, 41.5], [4.5, 6.11, 41.37], [0.31, 6.11, 39.35], [1.73, 4.13, 39.4], [3.07, 4.14, 37.36], [4.5, 6.1, 37.36], [0.29, 6.11, 35.33], [1.7, 4.13, 35.33], [3.07, 4.14, 33.31], [4.5, 6.1, 33.31], [0.3, 6.11, 31.3], [1.7, 4.14, 31.29], [3.06, 4.14, 29.25], [4.49, 6.11, 29.31], [0.26, 6.1, 27.3], [1.71, 4.14, 27.24], [0.71, 2.17, 42.95], [1.86, 0.19, 43.65], [3.03, 0.2, 41.5], [4.47, 2.17, 41.37], [0.28, 2.17, 39.35], [1.7, 0.19, 39.4], [3.04, 0.2, 37.36], [4.48, 2.16, 37.36], [0.26, 2.17, 35.33], [1.67, 0.19, 35.33], [3.04, 0.2, 33.31], [4.48, 2.16, 33.31], [0.27, 2.18, 31.29], [1.67, 0.2, 31.3], [3.05, 0.21, 29.27], [4.47, 2.17, 29.29], [0.21, 2.21, 27.26], [1.66, 0.21, 27.3]], "relaxed_positions_A": [[4.06, 2.03, 6.92], [4.91, 6.39, 6.75], [0.68, 3.94, 7.39], [2.9, 3.82, 7.86], [3.66, 0.0, 7.63], [0.04, 2.31, 8.06], [0.36, 5.73, 8.06], [0.05, 0.49, 8.4], [2.01, 5.81, 9.0], [4.42, 2.89, 9.39], [1.8, 2.57, 9.28], [4.82, 5.99, 9.61], [3.38, 0.29, 10.29], [5.58, 0.07, 10.73], [5.56, 4.09, 10.86], [3.05, 6.15, 10.62], [3.07, 2.18, 10.69], [3.35, 4.31, 11.19], [4.87, 2.12, 11.87], [1.76, 6.57, 11.99], [4.55, 6.59, 12.22], [2.11, 2.11, 12.36], [0.61, 4.24, 13.1], [2.86, 3.97, 13.49], [2.83, 0.03, 13.49], [0.33, 2.19, 13.49], [0.36, 6.13, 13.49], [0.58, 0.3, 13.87], [2.14, 6.05, 14.61], [4.52, 2.65, 14.76], [1.73, 2.65, 15.0], [4.93, 6.05, 15.14], [3.37, 0.3, 15.88], [0.04, 0.03, 16.27], [0.07, 3.97, 16.27], [3.15, 6.13, 16.27], [3.13, 2.19, 16.27], [3.4, 4.24, 16.65], [4.9, 2.11, 17.39], [1.76, 6.59, 17.54], [4.55, 6.59, 17.77], [2.11, 2.11, 17.92], [0.61, 4.24, 18.66], [2.86, 3.97, 19.05], [2.83, 0.03, 19.05], [0.33, 2.19, 19.05], [0.36, 6.13, 19.05], [0.58, 0.3, 19.43], [2.14, 6.05, 20.17], [4.49, 2.63, 20.26], [1.73, 2.61, 20.59], [4.8, 6.02, 20.51], [3.4, 0.28, 21.59], [0.03, 0.11, 21.78], [0.05, 4.09, 21.7], [3.21, 6.11, 21.85], [3.13, 2.24, 21.87], [3.42, 4.2, 22.13], [5.02, 2.13, 22.74], [2.34, 6.17, 23.7], [4.9, 6.29, 22.97], [2.39, 2.17, 23.74], [0.78, 4.15, 24.14], [3.03, 4.17, 24.69], [3.01, 0.19, 24.84], [0.44, 2.18, 24.33], [0.45, 6.14, 24.4], [0.78, 0.24, 24.28], [4.8, 2.21, 25.78], [4.83, 6.14, 25.84], [0.73, 6.11, 42.98], [1.88, 4.14, 43.68], [3.05, 4.15, 41.53], [4.5, 6.11, 41.4], [0.31, 6.11, 39.38], [1.72, 4.14, 39.43], [3.07, 4.15, 37.39], [4.5, 6.11, 37.39], [0.29, 6.12, 35.36], [1.69, 4.14, 35.36], [3.07, 4.15, 33.34], [4.5, 6.11, 33.34], [0.29, 6.11, 31.33], [1.7, 4.14, 31.31], [3.05, 4.14, 29.27], [4.48, 6.11, 29.33], [0.21, 6.11, 27.3], [1.69, 4.14, 27.23], [0.7, 2.17, 42.98], [1.85, 0.2, 43.68], [3.02, 0.21, 41.53], [4.47, 2.17, 41.4], [0.28, 2.17, 39.38], [1.69, 0.2, 39.43], [3.04, 0.21, 37.39], [4.47, 2.17, 37.39], [0.26, 2.18, 35.36], [1.66, 0.2, 35.36], [3.04, 0.21, 33.34], [4.47, 2.17, 33.34], [0.26, 2.18, 31.32], [1.66, 0.2, 31.32], [3.03, 0.21, 29.29], [4.46, 2.17, 29.31], [0.17, 2.2, 27.25], [1.64, 0.21, 27.29]], "largest_force_eV_per_A": 0.044}, "notes_on_the_results": {"warnings": ["BiFeO₃'s bare levels, and so the dipole, are those of its partly filled plane, and may be far from a real surface's. So may the line-up, where the crystals hardly bond."]}, "run_times": ["structure search with the learned potential PET-MAD and D3 (106 atoms): 465 s on 16 vCPUs (AMD EPYC).", "r²SCAN+rVV10 potentials and edges of a bulk crystal in our DFT code, 2 runs (2 to 10 atoms): 4 to 40 s each on 16 vCPUs (AMD EPYC).", "HSE06 band edges of a bulk crystal in our DFT code, 2 runs (2 to 10 atoms): 6 to 28 s each on 16 vCPUs (AMD EPYC).", "r²SCAN+rVV10 relaxation of a slab in our DFT code, 7 runs (36 to 106 atoms): 44 to 553 s each on 16 vCPUs (AMD EPYC).", "r²SCAN+rVV10 single point of a slab in our DFT code, 7 runs (36 to 106 atoms): 16 to 223 s each on 16 vCPUs (AMD EPYC, Intel Xeon)."]}